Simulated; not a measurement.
{"formula": "K5CmMo4O16", "space_group": "P2/m", "property": "effective masses", "method": {"name": "r²SCAN without spin–orbit coupling or phonons, as the bare bands' conductivity masses, averaged over each edge's carriers at 300 K", "program": "The DFT code and BoltzTraP2 26.3.1"}, "notes": ["A carrier's mass is the harmonic mean over directions.", "The distance to the next band is the least at one k-point, among the states within 0.1 eV of the edge.", "A density-of-states mass is that of one band with both spins which would hold as many carriers.", "The moments are held in their order, which a real crystal may have lost at 300 K. Another order, even of nearly the same energy, can halve or double a heavy mass.", "Values are capped at 50 mₑ. A heavier mass is only rough, and the interpolation's noise can make it far too light.", "In reality an actinide's 5f bands are much changed by spin–orbit coupling and by correlation, which are left out, so the figures for any edge that is made of them are only a rough guide.", "Coordinates of k are in the reciprocal axes of the conventional cell.", "The remaining notes are on the crystal's structure and ground state.", "Nearly all the compounds of Cm from which the hull is built are copies of like elements' compounds, so a missing competing phase is likelier than usual.", "In a wide-gap oxide of Ti, V, Nb, Ta, Mo or W, the gap in r²SCAN is typically 0 to 15% below the measured edge of absorption, by our tests.", "With spin–orbit coupling a gap in r²SCAN is usually too narrow, so it needn't be nearer the real one than the gap without.", "r²SCAN can choose the wrong magnetic order, or give one to a crystal that really has none."], "caution": "Some of these results are doubtful; see the notes after them.", "structure": {"cell": {"a": 7.794, "b": 6.08, "c": 9.595, "beta": 106.03}, "sites": [["K", "1a", 0, 0, 0], ["K", "2m", 0.4197, 0, 0.8134], ["K", "2n", 0.1525, 0.5, 0.7107], ["Cm", "1h", 0.5, 0.5, 0.5], ["Mo", "2m", 0.1886, 0, 0.4073], ["Mo", "2n", 0.2844, 0.5, 0.0937], ["O", "2m", 0.0451, 0, 0.6592], ["O", "2m", 0.2748, 0, 0.2594], ["O", "2n", 0.0961, 0.5, 0.159], ["O", "2n", 0.4792, 0.5, 0.251], ["O", "4o", 0.2758, 0.2444, 0.5086], ["O", "4o", 0.2868, 0.2674, 0.9854]], "relaxed_in": "r²SCAN", "starting_structure": "a guess, made by putting other elements into another crystal's structure, with its cell estimated from like compounds, by learned potentials and a fit to DFT's volumes"}, "values": {"electron_mass_mₑ": 3.8, "electron_masses_by_direction_mₑ": {"along b": 1.6, "at 3° from a": 6.6, "at 3° from the normal to the ab plane": 41}, "electron_density_of_states_mass_mₑ": 4.7, "effective_density_of_conduction_states_at_300_K_per_cm3": 2.5e+20, "conduction_bottom_at": "Γ", "distance_to_the_next_conduction_band_of_its_spin_eV": 0.02, "distance_to_the_conduction_bottom_of_the_other_spin_eV": 0.08, "hole_mass_mₑ": 26, "hole_masses_by_direction_mₑ": {"at 2° from [101]": 16, "along b": 20, "at 14° from [10−1]": "over 50"}, "hole_density_of_states_mass_mₑ": 8.7, "effective_density_of_valence_states_at_300_K_per_cm3": 6.5e+20, "valence_top_at": "zone-boundary point k = (0, 0.5, 0)", "distance_to_the_next_valence_band_of_its_spin_eV": 0.06, "distance_to_the_valence_top_of_the_other_spin_eV": 0.6}, "ground_state": {"method": "r²SCAN", "program": "dft", "energy_above_hull_meV_per_atom": 4, "magnetic_order": "ferromagnetic", "kind_of_order_is_decided_in_this_method": false}, "notes_on_the_results": {"notes": ["Holes, whose edge lies at the zone-boundary point k = (0, 0.5, 0): 16.1 mₑ at 2° from [101], 20.1 along b and 230 at 14° from [10−1], with a harmonic mean of 25.8. Their density-of-states mass, that of one band with both spins which would hold as many carriers as all their valleys do, is 8.74 mₑ. At the edge's own wavevector, the next band of its spin lies 0.12 eV lower. Among the states within 0.1 eV of the edge, that vertical distance falls to about 0.06 eV. The other spin's edge lies about 0.60 eV lower.", "HSE06 puts the valence top at zone-boundary point k = (0.5, 0.5, −0.5), so the holes' masses may differ from these.", "The remaining notes are on the crystal's structure and ground state.", "The magnetic order is undecided, since the lowest states are too close to rank with confidence.", "The gap depends on the order: in r²SCAN and on the same k-points, another state, with opposed spins and no net moment, has a gap that is 0.07 eV wider."], "on_the_method": {"known_error": "We have no test on magnets or on bands as narrow as its electrons' and holes', whose masses depend strongly on the functional, and whose real carriers often hop as small polarons."}}, "run_times": {"this_property": ["r²SCAN single point with band energies, 5 runs (26 atoms, 90 k-points, spin-polarised): from 90 s (bands at 39 k-points) to 3.8 min (bands at 268 k-points) on 16 vCPUs (Intel Xeon), summing to 15 min.", "BoltzTraP2, band interpolation and Boltzmann transport (26 atoms, 11 bands, 536 irreducible k-points): 7 s on 4 vCPUs (AMD EPYC).", "Together these used 4.0 vCPU-hours."]}}